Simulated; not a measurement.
{"formula": "Ba3SiN3H", "space_group": "Cmce", "property": "effective masses", "method": {"name": "r²SCAN without spin–orbit coupling or phonons, as the bare bands' conductivity masses, averaged over each edge's carriers at 300 K", "program": "The DFT code and BoltzTraP2 26.3.1", "known_error": "In our tests against HSE06 with spin–orbit coupling, r²SCAN's mean masses were 8% off for the electrons of 12 semiconductors and 13% off for the holes of nine, which were mostly too light."}, "notes": ["A carrier's mass is the harmonic mean over directions.", "The distance to the next band is the least at one k-point, among the states within 0.1 eV of the edge.", "Coordinates of k are in the reciprocal axes of the conventional cell.", "The remaining notes are on the crystal's structure and ground state.", "The gap in r²SCAN is typically 20 to 30% too narrow, by our tests."], "structure": {"cell": {"a": 5.649, "b": 11.815, "c": 18.027}, "sites": [["Ba", "8f", 0, 0.0621, 0.136], ["Ba", "8f", 0, 0.14, 0.5247], ["Ba", "8f", 0, 0.2466, 0.8179], ["Si", "8f", 0, 0.0629, 0.6932], ["N", "8e", 0.25, 0.4639, 0.25], ["N", "8f", 0, 0.0272, 0.3844], ["N", "8f", 0, 0.2082, 0.6663], ["H", "8f", 0, 0.1361, 0.9701]], "relaxed_in": "r²SCAN", "starting_structure": "a guess, made by putting other elements into another crystal's structure, and relaxing or resizing it with learned potentials"}, "values": {"electron_mass_mₑ": 1.8, "electron_masses_by_direction_mₑ": {"along b": 1.0, "along a": 2.2, "along c": 3.8}, "electron_density_of_states_mass_mₑ": 4.1, "effective_density_of_conduction_states_at_300_K_per_cm3": 2.1e+20, "conduction_bottom_at": "near k = (0.26, 1, 0)", "distance_to_the_next_conduction_band_eV": 0.0, "hole_mass_mₑ": 1.6, "hole_masses_by_direction_mₑ": {"along a": 0.8, "along c": 1.7, "along b": 36}, "hole_density_of_states_mass_mₑ": 3.4, "effective_density_of_valence_states_at_300_K_per_cm3": 1.6e+20, "valence_top_at": "near k = (0, 0.5, 0)", "distance_to_the_next_valence_band_eV": 0.0}, "ground_state": {"method": "r²SCAN", "program": "dft", "energy_above_hull_meV_per_atom": 0, "magnetic_order": "none"}, "run_times": {"this_property": ["r²SCAN single point with band energies, 6 runs (32 atoms, 16 k-points): from 7 s (bands at 28 k-points) to 85 s (bands at 320 k-points) on 16 vCPUs, summing to 3.8 min.", "r²SCAN single point with band energies (32 atoms, 16 k-points, bands at 2 k-points): 21 s on 4 vCPUs (Intel Xeon).", "BoltzTraP2, band interpolation and Boltzmann transport (32 atoms, 10 bands, 545 irreducible k-points): 9 s on 4 vCPUs (Intel Xeon).", "Together these used 62 vCPU-minutes."]}}